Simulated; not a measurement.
{"formula": "TlCmS2", "space_group": "R-3m", "property": "effective masses", "method": {"name": "r²SCAN+rVV10 without spin–orbit coupling or phonons, as the bare bands' conductivity masses, averaged over each edge's carriers at 300 K", "program": "The DFT code and BoltzTraP2 26.3.1", "known_error": "We have no test on magnets or on f bands, whose masses depend strongly on the functional."}, "notes": ["A carrier's mass is the harmonic mean over directions.", "The distance to the next band is the least at one k-point, among the states within 0.1 eV of the edge.", "The masses are averaged over magnetic domains.", "The moments are held in their order, which a real crystal may have lost at 300 K. Another order, even of nearly the same energy, can halve or double a heavy mass.", "In reality an actinide's 5f bands are much changed by spin–orbit coupling and by correlation, which are left out, so the figures for any edge that is made of them are only a rough guide.", "The remaining notes are on the crystal's structure and ground state.", "Nearly all the compounds of Cm from which the hull is built are copies of like elements' compounds, so a missing competing phase is likelier than usual.", "A non-collinear magnetic order, of which none was calculated, may be lower.", "The gap in r²SCAN+rVV10 is typically 20 to 30% too narrow, by our tests.", "With spin–orbit coupling a gap in r²SCAN+rVV10 is usually too narrow, so it needn't be nearer the real one than the gap without.", "r²SCAN+rVV10 can choose the wrong magnetic order, or give one to a crystal that really has none."], "caution": "The crystal's structure or ground state is in some doubt; see the notes after the results.", "values": {"electron_mass_mₑ": 0.96, "electron_masses_by_direction_mₑ": {"in the ab plane": 0.8, "along c": 1.6}, "electron_density_of_states_mass_mₑ": 1.9, "effective_density_of_conduction_states_at_300_K_per_cm3": 6.7e+19, "distance_to_the_next_conduction_band_of_its_spin_eV": 0.16, "hole_mass_mₑ": 0.46, "hole_masses_by_direction_mₑ": {"in the ab plane": 0.71, "along c": 0.27}, "hole_density_of_states_mass_mₑ": 0.49, "effective_density_of_valence_states_at_300_K_per_cm3": 8.7e+18, "distance_to_the_next_valence_band_of_its_spin_eV": 0.74}, "structure": {"cell": {"a": 4.078, "c": 22.317}, "sites": [["Tl", "3a", 0, 0, 0], ["Cm", "3b", 0, 0, 0.5], ["S", "6c", 0, 0, 0.2345]], "relaxed_in": "r²SCAN+rVV10", "starting_structure": "a guess, made by putting other elements into another crystal's structure, with its cell estimated from like compounds, by learned potentials and a fit to DFT's volumes"}, "ground_state": {"method": "r²SCAN+rVV10", "program": "dft", "energy_above_hull_meV_per_atom": 0, "magnetic_order": "antiferromagnetic"}, "notes_on_the_results": {"notes": ["The magnetic cell is twice as large as the crystal's primitive cell. That folds the bands, so the next band can be the same one, brought from another wavevector.", "The remaining notes are on the crystal's structure and ground state.", "In rougher runs, whose k-points may differ, another magnetic order lies only 0.8 meV per Cm above the one that is given, and has a gap in r²SCAN+rVV10 that is about 0.4 eV wider."]}, "run_times": {"this_property": ["r²SCAN+rVV10 single point with band energies, 6 runs (8 atoms, 196 k-points, spin-polarised): from 19 s (bands at 1 k-point) to 62 s (bands at 320 k-points) on 16 vCPUs, summing to 3.8 min.", "BoltzTraP2, band interpolation and Boltzmann transport (8 atoms, 10 bands, 570 irreducible k-points): 8 s on 4 vCPUs (AMD EPYC).", "Together these used 61 vCPU-minutes."]}}